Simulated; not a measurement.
{"formula": "Ca2Bi2O7", "space_group": "Imma", "property": "surface energy and band edges", "of": {"face": "(1 2 1)", "terminations": ["O, with O at 0.29 Å and 2 O at 0.41 Å beneath it as cut", "O, with O at 0.11 Å and Ca3BiO2 at 0.37 Å beneath it as cut"]}, "method": {"name": "r²SCAN on a slab, with HSE06 for the band edges that are marked so", "program": "dft", "known_error": "We haven't tested such a face's values against measurement."}, "notes": ["The surface stress is rough: in our test on one face of a metal, it went from 0.8 to 1.9 N/m with the mesh and the thickness.", "The cut breaks 11.0 Ca–O (2.27 to 2.88 Å) and 7.3 Bi–O (2.07 to 2.13 Å) bonds per nm², for the two new faces together.", "The slab's two sides differ, so its energy and stress are their means, and any pair of numbers is in the order of the terminations.", "The slab is bare and stoichiometric. A learned potential (PET-OMat) chose its cut and starting positions, from which r²SCAN relaxed it, with its middle held. A reconstruction may have been missed."], "caution": "Some of these results are doubtful; see the notes after them.", "structure": {"cell": {"a": 7.655, "b": 10.629, "c": 7.642}, "sites": [["Ca", "4a", 0, 0, 0], ["Ca", "4c", 0.25, 0.25, 0.25], ["Bi", "4b", 0, 0, 0.5], ["Bi", "4d", 0.25, 0.25, 0.75], ["O", "4e", 0, 0.25, 0.8531], ["O", "8h", 0, 0.0971, 0.2641], ["O", "16j", 0.2177, 0.1182, 0.5525]], "relaxed_in": "r²SCAN", "starting_structure": "a guess, made by putting other elements into another crystal's structure, and relaxing or resizing it with learned potentials", "slab": {"atoms": 110, "thickness_A": 19.0, "surface_cell": {"a": 7.58, "b": 10.82, "gamma": 90.1}}}, "values": {"mean_surface_energy_J_per_m2": 0.87, "ionisation_energy_eV": null, "electron_affinity_eV": null, "mean_tensile_surface_stress_averaged_over_directions_N_per_m": 0.8, "outer_atoms_move_out_from_slab_middle_A": [{"O": 0.08}, {"O": -0.36}]}, "ground_state": {"method": "r²SCAN", "program": "dft", "energy_above_hull_meV_per_atom": 0, "magnetic_order": "none"}, "notes_on_the_results": {"notes": ["Once relaxed, the slab seems to have an electric field inside, which tilts its levels from one face to the other. So its levels are unreliable, and aren't given as values.", "Relaxing forms new O–O bonds of 1.38 Å.", "It moves O atoms by up to 1.8 Å, so the values are of a face that has rearranged, and may no longer end as it was cut.", "The slab has next to no gap, because its faces have states of their own or charge passes between them. Moments or a larger reconstruction could open a gap and lower the energy.", "The values leave out spin–orbit coupling, which takes the crystal's gap from 1.00 to 1.04 eV, and can move both band edges.", "Another cut of this face, which the learned potential puts about as low or lower, wasn't calculated to the end or failed a check.", "The remaining notes are on the crystal's structure and ground state.", "At its size, the gap in r²SCAN is typically 20 to 40% too narrow, by our tests, and can be under half the real one."]}, "run_times": {"this_property": ["The learned potential PET-OMat, first guess at the structure, which DFT may not use (22 atoms): 13 s on 4 vCPUs (AMD EPYC).", "The learned potential PET-OMat, screening and relaxations of candidate slabs, 4 runs (at most 128 atoms): from 1.7 min (1 face) to 13 min (12 faces) on 16 vCPUs, summing to 27 min.", "r²SCAN single point, 28 runs: from 15 s (44 atoms, 24 k-points) to 19 min (132 atoms, 40 k-points, cell with vacuum) on 16 vCPUs (AMD EPYC), summing to 1.8 h.", "r²SCAN single point, 4 runs: from 19 s (22 atoms, 42 k-points) to 77 s (44 atoms, 9 k-points, cell with vacuum) on 4 vCPUs (AMD EPYC), summing to 2.3 min.", "r²SCAN relaxation in a fixed cell, 6 runs (cell with vacuum): from 48 s (44 atoms, 9 k-points, 6 steps) to 9.1 min (110 atoms, 20 k-points, 9 steps) on 16 vCPUs (AMD EPYC), summing to 21 min.", "r²SCAN single point with band energies, 2 runs (bands at 17 k-points, cell with vacuum): 6.8 min (132 atoms, 12 k-points) and 10 min (110 atoms, 40 k-points) on 16 vCPUs (AMD EPYC).", "r²SCAN single point with band energies, 2 runs (22 atoms, bands at 1 k-point): 16 s (3×3×3 k-mesh) and 20 s (48 k-points) on 4 vCPUs (AMD EPYC).", "HSE06 single point with band energies (22 atoms, 48 k-points, bands at 1 k-point): 38 s on 16 vCPUs (AMD EPYC).", "HSE06 single point (88 atoms, 6 k-points, cell with vacuum): 57 min on 32 vCPUs (AMD EPYC).", "HSE06 single point (66 atoms, 6 k-points, cell with vacuum): 50 min on 16 vCPUs (AMD EPYC).", "Together these used 91 vCPU-hours.", "These runs were for 8 cuts of its faces together."]}}